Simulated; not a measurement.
{"film": "amorphous In–Ti oxide (In:Ti = 5:1)", "defect": "an oxygen vacancy", "series": "Oxygen vacancies in amorphous In–Ti oxide (In:Ti = 5:1), from site to site", "method": "Plane-wave PAW DFT in our DFT code, at the one k-point (¼, ¼, ¼) and at the film's own fixed lattice. r²SCAN found the structures, with the middle of a smooth cutoff at 330 eV in the searches and then at 540 eV. HSE06, DD-PBE0 and HISS are single points at those structures, at 510 eV. DD-PBE0 has 1/ε∞ = 0.24 of exact exchange, by the film's calculated ε∞, and HISS is a double range-separated hybrid. An even number of electrons was relaxed without spin, and then tested for a lower magnetic state in r²SCAN, but in the hybrids' single points only at saddles with a narrow gap, and where Ti has about a fifth or more of r²SCAN's highest filled level. \"HSE06, relaxed\" is no single point, but has each structure converged again in HSE06. At each charge DFT relaxed starting structures about the site, and for a full shell that stayed there a learned potential proposed more. The lowest form at the site was taken, which needn't be the lowest in the cell. Where hops were searched, it then settled, step by step, into any lower minimum that it reaches with its electrons kept, either over less than 0.2 eV or, if that minimum is no hop away, by a way no higher than its lowest hop. Values are for the settled form unless they say otherwise. No search was made for single electrons on one or two Ti ions, which r²SCAN may not hold. A vacancy lies at that O site of the perfect film which is left over when all O are matched to those by the least movement, so it can move while trapped electrons stay on some of the same metals. An ionised one often settles at another site, and its main level then includes that move. Annealing, which wasn't done, would let an ionised one find lower sites and the glass close up further about it, and so raise its levels. Where no other start held two electrons, some moved metals or an O by 1 to 3 Å to make room for them, and how fast such a form arises is unknown. A hop moves an O or H by over 1.5 Å to another site, or changes what an H is bonded to. It keeps any trapped electrons at every minimum and saddle on its way, and in r²SCAN has a barrier back of at least 0.15 eV. Its barrier is r²SCAN's highest saddle over the start, with no zero-point energy or correction for images. Where it has several, those within 0.1 eV of that one were tested too, and some lower ones, as where its prefactor is large. Its rate adds the waiting time over any of them that lengthens the wait by a quarter or more in some method. An untested one may still be the slowest. A rate is along that one way, and counts no time in any minimum but the start. A hop's end may fall further. A single hop may be undone, so these aren't the activation energies of diffusion. Climbing-image nudged elastic bands (NEBs) ran towards the likeliest neighbouring minima. A saddle was sought at each hump, and any that converged was relaxed down both sides, until saddles, or NEBs with no hump, joined the two ends, or a few rounds had run. The lowest hops found are given, with each sort of end in turn. Rates are from harmonic transition-state theory with quantum modes and no thermal expansion, times Skodje and Truhlar's tunnelling factor for a parabolic barrier. A prefactor is one saddle's rate divided by exp(−barrier/kT), so it includes the zero-point energy, which the barrier leaves out. Every method's rate has r²SCAN's prefactor, in which any other mode within 15 cm⁻¹ of zero counts as 15. The modes are the whole cell's, at the lower cutoff. Structures and charges are r²SCAN's. A metal counts as bonded to O and to H within 2.65 and 2.45 Å for In and 2.55 and 2.3 Å for Ti. A bond to O is broken or made if it passes that by 0.15 Å on both sides. Coordinates are in Å from the O, the vacant site, the H or the middle of two H.", "film's_making": "The film is modelled by 6 cubic and periodic cells of 155 atoms, with no surface and no hydrogen of their own. They're fully oxidised (In at +3, Ti at +4), so no cation dopes them, and they have no carriers. A learned potential cooled each from a melt, at 30 K/ps from 1,900 to 700 K, at no pressure. Its cations began mixed at random, and cells so small can't show whether they would separate. 1 more of this film's cells was dropped for beginning to crystallise. r²SCAN relaxed the cells to zero pressure, though a cube keeps a shear stress, mostly of 1 to 2 GPa, and aged them: it put a vacancy (neutral, and +2) or a proton at each O, or a hydride beside each metal atom, relaxed, undid that and relaxed again, and kept forms that were over 0.04 eV lower with no O–O or metal–metal bond. A wider search can still find lower ones. A sputtered or ALD film isn't made so, and its structure may differ.", "known_errors": "A random sample of defects was repeated, across some tens of amorphous oxides of In or Sn with various other cations. At the same structures, 55 r²SCAN barriers differed in VASP by 0.04 eV (root mean square; 5% of their mean). Against the RPA at the same structures, 227 barriers differed by 14% of their mean in r²SCAN, 8% in HSE06, 7% in DD-PBE0 and 18% in HISS (root mean squares). On average r²SCAN's were 7% lower, and HISS's 7% higher. The following tests are of the same methods in amorphous In–Ga–Zn oxides, and not in this film. At 34 sites r²SCAN's search was repeated with twice the effort and another seed. Of their 50 lowest barriers, 37 stayed within 0.05 eV. The rest moved by a median of 24%, and three several-fold, mostly as the defect began in another form. At the full cutoff and with opposite finite differences, 12 hops' r²SCAN prefactors moved by 0.08 of a decade (root mean square; 20%), but the harmonic approximation itself wasn't tested. Converged again in cells eight times as large, in r²SCAN at the lower cutoff, 61 barriers moved by 0.10 eV (root mean square; 12% of their mean), and most where the defect rearranges the film widely. Nine more had saddles whose filled level lay over r²SCAN's conduction edge or within 0.3 eV of it, and at least four of those ionised. Even with their electrons kept at the defect, the nine fell by 25% on average (17% in HSE06 at those structures), and two by over 75%. ", "lab_check": "Nothing that this method gives for defects in this film has been checked against measurements. Against six measured amorphous oxides with Sn or Mg, HSE06's gaps were on average 31% too narrow, and HISS's and DD-PBE0's 12 and 15% off (root mean squares). What follows is of the same method in oxides of In, Ga and Zn alone. We found no measured barrier or rate that is known to be this defect's, so these values are unchecked. Models of films' anneals and transistors' drift that were built on like calculations have missed their tests against measurements.", "cell": {"atoms": "In50 Ti10 O95", "side_Å": 12.61, "film's_density_g/cm³": 6.37}, "site": "cell 5, site 91 (In2Ti), an O that was chosen at random, apart from its cell's others", "charges": [{"charge": "+2", "start": {"vacant_O_site_in_the_perfect_film": {"its_metals_(and_how_many_O_each_has)": "Ti at 1.77 Å (4 O), In at 2.17 Å (6 O), In at 2.18 Å (6 O)", "Bader_charge_e": -1.2, "electron's_potential_energy_over_the_mean_at_O_eV": -0.01}}, "search": "11 relaxations at neighbouring places, 10 NEBs and 10 saddles", "hops": [{"hop": "the vacancy moves", "saddles_on_the_way": 2, "film's_change": {"furthest_move": "O by 3.34 Å", "move_over_0.5_Å": "6 O and 2 In", "bonds_broken": "4 In–O and 2 Ti–O", "bonds_made": "4 In–O and 1 Ti–O"}, "saddle": {"its_unstable_mode_moves_most": "O", "moving_O's_metals": "In at 2.20 Å (6 O), Ti at 2.21 Å (5 O), In at 2.36 Å (6 O), In at 2.57 Å (5 O)", "atoms_within_3.5_Å_of_the_moving_O_xyz": "O 0.00 0.00 0.00; In 1.37 0.50 -1.64; Ti -0.01 1.56 1.56; In 0.77 -1.67 1.47; O 1.24 0.26 2.21; In -2.15 -1.37 -0.29; O -1.50 -1.73 1.71; O -1.71 1.24 2.06; O 1.35 -1.90 -1.84; O -1.00 2.79 0.24; O -0.01 1.63 -2.63; O -3.24 0.38 -0.10; O 3.23 0.12 -0.67; Ti -2.81 1.93 0.63", "imaginary_wavenumber_cm⁻¹": 99}, "end": {"metals_about_the_emptied_site": "In3"}, "end_over_the_start_eV": {"r²SCAN": -0.76, "HSE06": -0.78, "DD-PBE0": -0.79, "HISS": -0.88, "HSE06, relaxed": -0.8}, "barrier_eV": {"r²SCAN": 0.56, "HSE06": 0.62, "DD-PBE0": 0.62, "HISS": 0.7, "HSE06, relaxed": 0.58}, "barrier's_range_across_methods": {"eV": 0.15, "percent_of_their_mean": 24}, "zero-point_change_eV": -0.01, "other_saddles_that_slow_it": [{"over_r²SCAN's_highest_eV": {"r²SCAN": -0.05, "HSE06": -0.15, "DD-PBE0": -0.14, "HISS": -0.2}, "imaginary_wavenumber_cm⁻¹": 77, "zero-point_change_eV": 0.02, "prefactor_THz": {"100 °C": 3.0, "250 °C": 3.4, "400 °C": 3.6}}], "rates": {"100 °C": {"prefactor_THz": 9.7, "log10_of_the_rate_per_second": {"r²SCAN": 5.3, "HSE06": 4.5, "DD-PBE0": 4.6, "HISS": 3.5, "HSE06, relaxed": 5.1}, "range_in_decades": 1.8}, "250 °C": {"prefactor_THz": 10.0, "log10_of_the_rate_per_second": {"r²SCAN": 7.4, "HSE06": 6.9, "DD-PBE0": 7.0, "HISS": 6.2, "HSE06, relaxed": 7.4}, "range_in_decades": 1.2}, "400 °C": {"prefactor_THz": 10.0, "log10_of_the_rate_per_second": {"r²SCAN": 8.5, "HSE06": 8.2, "DD-PBE0": 8.3, "HISS": 7.7, "HSE06, relaxed": 8.6}, "range_in_decades": 0.9}}, "notes": ["Its rates count the other saddle given too, while the barrier and the prefactor beside them are those of r²SCAN's highest alone. A height over it is from single points at both saddles, as the search left them, with spin tested only at a narrow gap. Relaxed HSE06 takes HSE06's."]}, {"hop": "the vacancy moves", "saddles_on_the_way": 2, "film's_change": {"furthest_move": "O by 2.03 Å", "move_over_0.5_Å": "6 O and 2 In", "bonds_broken": "4 In–O and 2 Ti–O", "bonds_made": "5 In–O and 1 Ti–O"}, "saddle": {"its_unstable_mode_moves_most": "O", "moving_O's_metals": "In at 2.07 Å (5 O), In at 2.19 Å (6 O), In at 2.43 Å (7 O)", "atoms_within_3.5_Å_of_the_moving_O_xyz": "O 0.00 0.00 0.00; In -0.37 1.33 -1.55; In -0.24 1.46 1.62; In 0.83 -2.27 0.25; Ti -2.45 -0.82 0.47; O 0.86 -1.50 2.14; In 2.69 0.53 0.28; O -1.45 2.37 -0.05; O -2.14 0.24 1.88; O -1.44 -2.31 0.92; O 2.60 -1.26 -0.63; O 1.79 2.23 1.13; O 0.04 -0.23 -3.07; O 0.60 -2.54 -1.91", "imaginary_wavenumber_cm⁻¹": 152}, "end": {"metals_about_the_emptied_site": "In4"}, "end_over_the_start_eV": {"r²SCAN": 0.25, "HSE06": 0.29, "DD-PBE0": 0.29, "HISS": 0.33, "HSE06, relaxed": 0.24}, "barrier_eV": {"r²SCAN": 0.68, "HSE06": 0.71, "DD-PBE0": 0.71, "HISS": 0.77, "HSE06, relaxed": 0.69}, "barrier's_range_across_methods": {"eV": 0.1, "percent_of_their_mean": 14}, "zero-point_change_eV": 0.01, "rates": {"100 °C": {"prefactor_THz": 2.0, "log10_of_the_rate_per_second": {"r²SCAN": 3.2, "HSE06": 2.7, "DD-PBE0": 2.7, "HISS": 1.8, "HSE06, relaxed": 2.9}, "range_in_decades": 1.3}, "250 °C": {"prefactor_THz": 2.1, "log10_of_the_rate_per_second": {"r²SCAN": 5.8, "HSE06": 5.5, "DD-PBE0": 5.5, "HISS": 4.9, "HSE06, relaxed": 5.7}, "range_in_decades": 0.9}, "400 °C": {"prefactor_THz": 2.2, "log10_of_the_rate_per_second": {"r²SCAN": 7.3, "HSE06": 7.0, "DD-PBE0": 7.0, "HISS": 6.5, "HSE06, relaxed": 7.1}, "range_in_decades": 0.7}}}, {"hop": "the vacancy moves", "saddles_on_the_way": 2, "film's_change": {"furthest_move": "O by 1.83 Å", "move_over_0.5_Å": "6 O, 2 In and 2 Ti", "bonds_broken": "6 In–O and 3 Ti–O", "bonds_made": "6 In–O"}, "saddle": {"its_unstable_mode_moves_most": "O", "moving_O's_metals": "Ti at 1.85 Å (4 O), In at 2.37 Å (5 O)", "atoms_within_3.5_Å_of_the_moving_O_xyz": "O 0.00 0.00 0.00; Ti 0.49 -1.02 1.47; In -0.98 -0.05 -2.15; In -0.42 2.38 1.09; O -1.27 -1.47 1.80; Ti -2.55 -1.03 0.49; O -2.72 0.09 -1.00; In 2.66 1.10 -0.53; O 1.69 2.23 0.97; O 0.96 0.06 2.84; O 0.45 -1.25 -2.84; O 1.49 1.94 -2.12; O 0.32 -3.28 -0.51; O 1.67 -2.46 1.76", "imaginary_wavenumber_cm⁻¹": 124}, "end": {"metals_about_the_emptied_site": "In3Ti"}, "end_over_the_start_eV": {"r²SCAN": 0.09, "HSE06": -0.05, "DD-PBE0": -0.04, "HISS": -0.12, "HSE06, relaxed": -0.09}, "barrier_eV": {"r²SCAN": 0.73, "HSE06": 0.79, "DD-PBE0": 0.78, "HISS": 0.91}, "barrier's_range_across_methods": {"eV": 0.18, "percent_of_their_mean": 23}, "zero-point_change_eV": -0.01, "rates": {"100 °C": {"prefactor_THz": 13.0, "log10_of_the_rate_per_second": {"r²SCAN": 3.3, "HSE06": 2.5, "DD-PBE0": 2.6, "HISS": 0.8}, "range_in_decades": 2.5}, "250 °C": {"prefactor_THz": 13.0, "log10_of_the_rate_per_second": {"r²SCAN": 6.1, "HSE06": 5.5, "DD-PBE0": 5.6, "HISS": 4.4}, "range_in_decades": 1.8}, "400 °C": {"prefactor_THz": 14.0, "log10_of_the_rate_per_second": {"r²SCAN": 7.7, "HSE06": 7.2, "DD-PBE0": 7.3, "HISS": 6.3}, "range_in_decades": 1.4}}, "notes": ["At the saddle, relaxing in HSE06 led to another structure, with a move of 0.7 Å, so that has no value."]}]}, {"charge": "0", "start": {"vacant_O_site_in_the_perfect_film": {"its_metals_(and_how_many_O_each_has)": "Ti at 1.77 Å (4 O), In at 2.17 Å (6 O), In at 2.18 Å (6 O)", "Bader_charge_e": -1.2, "electron's_potential_energy_over_the_mean_at_O_eV": -0.01}, "trapped_electrons": {"of_the_highest_filled_level": "In with 3 O has 27% (and gains 0.86 e), Ti with 5 O has 20% (and gains 0.15 e)", "closest_of_those_metals": "In–Ti at 2.93 Å, against 3.51 in the perfect film"}}, "search": "12 relaxations at neighbouring places, 14 NEBs and 14 saddles", "ionising": "It can give electrons to the conduction band. In r²SCAN the lowest such way found has its top 0.00 eV over the start. That is only an upper bound, and has no rate, since the band lies well over its true edge at this k-point.", "hops": "None with a converged saddle and its electrons trapped all the way was found within about 3.5 eV, which doesn't show that there is none.", "notes": ["The search went on past any minimum in which its electrons stayed on the same two metals, or in the same lone pair of a Sn, Sb or Ge, and counted that as its own site."]}], "note_on_the_runs": "A run of rough relaxations has up to four, with the time of all and the steps of the longest.", "run_times": ["rough r²SCAN relaxations of a search, in our DFT code, 6 runs (154 atoms): 269 to 1,613 s each on 4 vCPUs (AMD EPYC, Intel Xeon).", "rough r²SCAN bands, with their saddles and descents, in our DFT code, 24 runs (154 atoms): 322 to 3,500 s each on 4 vCPUs (AMD EPYC, Intel Xeon).", "r²SCAN saddle search and single point, in our DFT code, 4 runs (154 atoms): 318 to 815 s each on 8 vCPUs (AMD EPYC, Intel Xeon).", "single points in HSE06, DD-PBE0, HISS, with the search for lower states, in our DFT code, 6 runs (154 atoms): 645 to 1,451 s each on 16 vCPUs (AMD EPYC, Intel Xeon).", "HSE06 saddle search and single point, in our DFT code, 3 runs (154 atoms): 561 to 3,703 s each on 16 vCPUs (AMD EPYC, Intel Xeon).", "r²SCAN relaxation and single point, in our DFT code, 3 runs (154 atoms): 260 to 446 s each on 8 vCPUs (AMD EPYC, Intel Xeon).", "HSE06 relaxation and single point, in our DFT code, 3 runs (154 atoms): 413 to 445 s each on 16 vCPUs (AMD EPYC).", "the whole cell's rough r²SCAN force constants, by finite differences, in our DFT code, 5 runs (154 atoms): 156 to 186 s each on one H100.", "single points in r²SCAN, HSE06, DD-PBE0, HISS, with the search for lower states, in our DFT code, 2 runs (154 atoms): 47 to 59 s each on one H100."]}